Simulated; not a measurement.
{"material": "P-3m1 CaMg₂Sb₂(0001) on F-43m AlP(110)", "family": "junctions of semiconductors and insulators", "design": {"substrate": "AlP", "film": "CaMg2Sb2", "fit": 1}, "method": "One abrupt interface between two stoichiometric slabs in vacuum, at 0 K, with the film strained to the substrate. Indices are on the axes of each space group's standard setting. Each crystal was relaxed beforehand in r²SCAN+rVV10 in VASP. The learned potential PET-MAD ranked its faces and endings, and with D3 chose the arrangement, and but for magnetic metals and some other magnets set the film's thinning and inner displacements and each slab's far face, which DFT holds as they are. r²SCAN+rVV10 in our DFT code (PAW, 480 eV, dipole correction) relaxed up to 6 Å on each side of the interface, and the same atoms of each slab alone, for up to three pairs of endings. The values are those of the pair with the highest work of separation less the cost of its two cuts, which is the potential's less what the bare slabs gain in DFT. Band edges are those of the unstrained bulk crystals in HSE06, plus any spin–orbit shift from r²SCAN in VASP, lined up by the atoms' potentials in each slab's middle, and followed to the interface along any field there.", "check_against_measurements": {"summary": "The valence offsets were compared with published measurements on 103 pairs, whatever face was measured, and the conduction offsets on 40, many of them derived from measured gaps. They were 0.91 and 0.93 eV off (root mean square). Half of the valence offsets were within 0.38 eV, but 19 missed by over 1 eV, and the worst by 3.9 eV. Sorted afterwards, those with a face that is said to be made neutral by a partly filled plane, or with a warning of a field, did no better than predicting no change, and those with a gap of over 6 eV were about 1.2 eV off. The work and the dipole are unchecked. About a fifth of the library was added after this comparison: most of its magnets, ordered alloys and semimetals, every crystal of over 24 atoms, and those with Pr, Nd or a noble gas.", "properties": {"valence offset": {"bar": "missed, with a mean error in a change of 0.92 eV, against a bar of 0.35 and 1.76 for predicting no change", "least_change_taken_as_resolved": "0.95 eV"}, "conduction offset": {"bar": "missed, with a mean error in a change of 0.70 eV, against a bar of 0.35 and 1.42 for predicting no change", "least_change_taken_as_resolved": "0.95 eV"}}}, "known_limit": "Our DFT code often warns that a k-mesh, which is shifted off Γ, lacks the crystal's symmetry. For 107 bulk crystals with that warning, the HSE06 gaps were within 0.1 eV of VASP's. Its effect on the slabs is untested.", "warnings": ["Nothing tests how far the two crystals would react in time, or whether this interface could be grown. Other faces, endings or oxygen contents can give very different values."], "substrate": {"formula": "AlP", "space_group": "F-43m", "lattice_lengths_A": [5.464, 5.464, 5.464], "face": "(110)", "cells_in_the_ending": 1, "outer_planes_before_relaxing": "AlP, AlP at 1.9 Å", "on_the_relaxed_bare_face": "each element's outermost atom lies at a depth of 0.0 Å for P and 0.6 Å for Al", "hse06_gap_eV": 2.27, "r2scan_rvv10_gap_without_spin_orbit_coupling_eV": 1.86, "spin_orbit_coupling_included": false, "bare_ionisation_energy_eV": 6.29, "bare_electron_affinity_eV": 4.02}, "film": {"formula": "CaMg2Sb2", "space_group": "P-3m1", "lattice_lengths_A": [4.652, 4.652, 7.538], "face": "(0001)", "cells_in_the_ending": 1, "outer_planes_before_relaxing": "Mg, Sb at 0.9 Å, Ca at 2.8 Å", "on_the_relaxed_bare_face": "each element's outermost atom lies at a depth of 0.0 Å for Mg, 0.7 Å for Sb and 2.6 Å for Ca", "note": "The lattice lengths are the unstrained crystal's, and the bare levels the strained film's.", "hse06_gap_eV": 1.17, "r2scan_rvv10_gap_without_spin_orbit_coupling_eV": 1.15, "spin_orbit_coupling_included": true, "bare_ionisation_energy_eV": 3.63, "bare_electron_affinity_eV": 2.46}, "fit": "7 cells of CaMg₂Sb₂(0001) on 6 of AlP(110), with [1-100] along [1-10], in 126.6 Å² and 225 atoms; the film is strained by +0.7% and −4.1% in the plane and +1.2% along its normal", "values": {"valence_offset_eV": 1.32, "conduction_offset_eV": 0.23, "work_of_separation_J_per_m2": 0.87, "shortest_distance_across_A": 2.47, "interface_dipole_eV": -1.33, "alignment": "staggered (type II), with the lower conduction edge in AlP and the higher valence edge in CaMg₂Sb₂"}, "standard_errors": {}, "definitions": {"valence_offset_eV": "The film's valence edge less the substrate's.", "conduction_offset_eV": "The film's conduction edge less the substrate's.", "work_of_separation_J_per_m2": "The energy to part the interface into two relaxed slabs, with the film still strained.", "shortest_distance_across_A": "The shortest distance between an atom of the substrate and one of the film.", "interface_dipole_eV": "How far joining raises the film's levels against the substrate's, from where a common vacuum level puts them."}, "search": ["the learned potential PET-MAD, with D3's dispersion, relaxed 32 placings, and has a work of separation of 0.89 J/m² for this one", "AlP ends, before relaxing and in one cell of its face, in AlP, AlP at 1.9 Å", "CaMg₂Sb₂ ends, before relaxing and in one cell of its face, in Mg, Sb at 0.9 Å, Ca at 2.8 Å"], "other_endings": [], "bonding": "shortest distance across 2.47 Å (Mg–P, the film's atom first); contacts within 1.17 times their covalent radii and 0.7 Å of both atoms' shortest: Mg–P 4.7 per nm² at 2.47–2.68 Å, Sb–Al 3.2 per nm² at 2.78–2.90 Å", "structure": {"cell_A": [[-7.727, 0.0, 0.0], [-3.863, -16.391, 0.0], [0.0, 0.0, 53.76]], "symbols": "Al P Al P Al P Al P Al P Al P Al P Al P Al P Al P Al P Al P Al P Al P Al P Al P Al P Al P Al P Al P Al P Al P Al P Al P Al P Al P Al P Al P Al P Al P Al P Al P Al P Al P Al P Al P Al P Al P Al P Al P Al P Al P Al P Al P Al P Al P Al P Al P Al P Al P Al P Al P Al P Al P Al P Al P Al P Al P Al P Al P Mg Sb Ca Sb Mg Mg Sb Ca Sb Mg Mg Sb Ca Sb Mg Mg Sb Ca Sb Mg Mg Sb Ca Sb Mg Mg Sb Ca Sb Mg Mg Sb Ca Sb Mg Mg Sb Ca Sb Mg Mg Sb Ca Sb Mg Mg Sb Ca Sb Mg Mg Sb Ca Sb Mg Mg Sb Ca Sb Mg Mg Sb Ca Sb Mg Mg Sb Ca Sb Mg Mg Sb Ca Sb Mg Mg Sb Ca Sb Mg Mg Sb Ca Sb Mg Mg Sb Ca Sb Mg Mg Sb Ca Sb Mg Mg Sb Ca Sb Mg Mg Sb Ca Sb Mg", "substrate_atoms": 120, "positions_from_the_learned_potential_A": [[-5.8, -8.6, 7.28], [-7.73, -9.7, 6.67], [-7.73, -10.92, 8.7], [-5.8, -6.83, 8.79], [-5.79, -8.21, 10.73], [-7.73, -9.59, 10.69], [-7.73, -10.93, 12.64], [-5.8, -6.83, 12.64], [-5.8, -8.2, 14.57], [-7.73, -9.56, 14.57], [-7.73, -10.93, 16.5], [-5.8, -6.83, 16.5], [-5.8, -8.2, 18.43], [-7.73, -9.56, 18.43], [-7.73, -10.95, 20.31], [-5.78, -6.83, 20.34], [-5.74, -8.23, 22.22], [-7.73, -9.51, 22.21], [-7.7, -11.27, 23.69], [-5.81, -6.91, 24.13], [-5.8, -3.14, 7.28], [-7.73, -4.24, 6.67], [-7.73, -5.46, 8.7], [-5.8, -1.36, 8.79], [-5.79, -2.75, 10.73], [-7.73, -4.12, 10.69], [-7.73, -5.46, 12.64], [-5.8, -1.37, 12.64], [-5.8, -2.73, 14.57], [-7.73, -4.1, 14.57], [-7.73, -5.46, 16.5], [-5.8, -1.37, 16.5], [-5.8, -2.73, 18.43], [-7.73, -4.1, 18.43], [-7.73, -5.49, 20.3], [-5.79, -1.35, 20.33], [-5.81, -2.72, 22.23], [-7.74, -4.07, 22.18], [-7.77, -5.79, 23.7], [-5.91, -1.48, 24.17], [-9.66, -8.6, 7.28], [-3.87, -9.7, 6.67], [-3.86, -10.92, 8.7], [-1.93, -6.83, 8.79], [-9.66, -8.21, 10.73], [-3.86, -9.59, 10.69], [-3.86, -10.93, 12.64], [-1.93, -6.83, 12.64], [-1.93, -8.2, 14.57], [-3.86, -9.56, 14.57], [-3.86, -10.93, 16.5], [-1.93, -6.83, 16.5], [-1.93, -8.2, 18.43], [-3.86, -9.56, 18.43], [-3.86, -10.94, 20.37], [-1.95, -6.83, 20.36], [-1.95, -8.16, 22.3], [-3.82, -9.58, 22.35], [-3.86, -10.94, 24.31], [-1.96, -6.91, 24.31], [-1.94, -3.14, 7.28], [-3.87, -4.24, 6.67], [-3.86, -5.46, 8.7], [-1.93, -1.36, 8.79], [-1.93, -2.75, 10.73], [-3.86, -4.12, 10.69], [-3.86, -5.46, 12.64], [-1.93, -1.37, 12.64], [-1.93, -2.73, 14.57], [-3.86, -4.1, 14.57], [-3.86, -5.46, 16.5], [-1.93, -1.37, 16.5], [-1.93, -2.73, 18.43], [-3.86, -4.1, 18.43], [-3.86, -5.44, 20.39], [-1.94, -1.35, 20.35], [-1.95, -2.73, 22.26], [-3.88, -4.09, 22.36], [-3.9, -5.55, 24.27], [-1.9, -1.41, 24.15], [-5.8, -14.06, 7.28], [-7.73, -15.17, 6.67], [-7.73, -16.39, 8.7], [-5.8, -12.29, 8.79], [-5.79, -13.67, 10.73], [-7.73, -15.05, 10.69], [-3.86, 0.0, 12.64], [-5.8, -12.29, 12.64], [-5.8, -13.66, 14.57], [-7.73, -15.02, 14.57], [-3.86, 0.0, 16.5], [-5.8, -12.29, 16.5], [-5.8, -13.66, 18.43], [-7.73, -15.02, 18.43], [-7.74, -16.36, 20.41], [-5.8, -12.31, 20.37], [-5.79, -13.74, 22.26], [-7.76, -15.05, 22.44], [-3.92, -0.27, 24.31], [-5.74, -12.33, 24.12], [-9.66, -14.06, 7.28], [-3.87, -15.17, 6.67], [-3.86, -16.39, 8.7], [-9.66, -12.29, 8.79], [-9.66, -13.67, 10.73], [-3.86, -15.05, 10.69], [0.0, 0.0, 12.64], [-9.66, -12.29, 12.64], [-9.66, -13.66, 14.57], [-3.86, -15.02, 14.57], [0.0, 0.0, 16.5], [-9.66, -12.29, 16.5], [-9.66, -13.66, 18.43], [-3.86, -15.02, 18.43], [-7.72, -0.0, 20.37], [-9.65, -12.3, 20.36], [-9.65, -13.64, 22.31], [-3.83, -15.02, 22.32], [-3.9, -16.39, 24.26], [-9.64, -12.34, 24.33], [-4.15, -5.56, 47.09], [-5.39, -3.22, 46.43], [-2.82, -3.22, 44.46], [-4.1, -5.56, 42.61], [-5.35, -3.22, 41.65], [-4.13, -5.56, 39.69], [-5.38, -3.22, 38.73], [-2.81, -3.22, 36.86], [-4.1, -5.56, 34.98], [-5.35, -3.22, 34.02], [-4.13, -5.56, 32.06], [-5.37, -3.21, 31.11], [-2.8, -3.24, 29.24], [-4.13, -5.26, 27.09], [-5.49, -2.78, 26.31], [-8.01, -7.9, 47.09], [-1.52, -5.56, 46.43], [-6.68, -5.56, 44.46], [-7.96, -7.9, 42.61], [-1.48, -5.56, 41.65], [-7.99, -7.9, 39.69], [-1.51, -5.56, 38.73], [-6.67, -5.56, 36.86], [-7.96, -7.9, 34.98], [-1.48, -5.56, 34.02], [-7.99, -7.9, 32.06], [-1.52, -5.56, 31.13], [-6.62, -5.58, 29.28], [-7.92, -7.97, 27.71], [-1.44, -5.75, 26.61], [-8.01, -12.59, 47.09], [-9.25, -10.25, 46.43], [-6.68, -10.25, 44.46], [-7.96, -12.59, 42.61], [-9.21, -10.24, 41.65], [-7.99, -12.59, 39.69], [-9.24, -10.24, 38.73], [-6.67, -10.24, 36.86], [-7.96, -12.59, 34.98], [-9.21, -10.24, 34.02], [-7.99, -12.59, 32.06], [-9.25, -10.24, 31.13], [-6.58, -10.2, 29.33], [-7.9, -12.5, 27.86], [-9.09, -10.28, 26.72], [-4.15, -10.24, 47.09], [-5.39, -7.9, 46.43], [-2.82, -7.9, 44.46], [-4.1, -10.24, 42.61], [-5.35, -7.9, 41.65], [-4.13, -10.24, 39.69], [-5.38, -7.9, 38.73], [-2.81, -7.9, 36.86], [-4.1, -10.24, 34.98], [-5.35, -7.9, 34.02], [-4.13, -10.24, 32.06], [-5.35, -7.89, 31.13], [-2.82, -7.9, 29.24], [-4.1, -10.23, 27.01], [-5.48, -7.78, 26.46], [-4.15, -0.88, 47.09], [-9.25, -14.93, 46.43], [-6.68, -14.93, 44.46], [-4.1, -0.88, 42.61], [-9.21, -14.93, 41.65], [-4.13, -0.88, 39.69], [-9.24, -14.93, 38.73], [-6.67, -14.93, 36.86], [-4.1, -0.88, 34.98], [-9.21, -14.93, 34.02], [-4.13, -0.88, 32.06], [-9.25, -14.94, 31.11], [-6.62, -14.94, 29.25], [-4.16, -0.38, 27.18], [-9.23, -14.22, 26.2], [-4.15, -14.93, 47.09], [-5.39, -12.59, 46.43], [-10.55, -12.59, 44.46], [-4.1, -14.93, 42.61], [-5.35, -12.59, 41.65], [-4.13, -14.93, 39.69], [-5.38, -12.59, 38.73], [-10.53, -12.59, 36.86], [-4.1, -14.93, 34.98], [-5.35, -12.59, 34.02], [-4.13, -14.93, 32.06], [-5.36, -12.59, 31.13], [-10.56, -12.62, 29.26], [-4.04, -15.15, 26.9], [-5.51, -12.8, 26.54], [-8.01, -3.22, 47.09], [-1.52, -0.88, 46.43], [-6.68, -0.88, 44.46], [-7.96, -3.22, 42.61], [-1.48, -0.88, 41.65], [-7.99, -3.22, 39.69], [-1.51, -0.88, 38.73], [-6.67, -0.88, 36.86], [-7.96, -3.22, 34.98], [-1.48, -0.88, 34.02], [-7.99, -3.22, 32.06], [-1.51, -0.88, 31.1], [-6.67, -0.87, 29.15], [-7.9, -3.4, 27.54], [-1.61, -1.29, 26.6]], "relaxed_positions_A": [[-5.8, -8.6, 7.28], [-7.73, -9.7, 6.67], [-7.73, -10.92, 8.7], [-5.8, -6.83, 8.79], [-5.79, -8.21, 10.73], [-7.73, -9.59, 10.69], [-7.73, -10.93, 12.64], [-5.8, -6.83, 12.64], [-5.8, -8.2, 14.57], [-7.73, -9.56, 14.57], [-7.73, -10.93, 16.5], [-5.8, -6.83, 16.5], [-5.8, -8.2, 18.43], [-7.73, -9.56, 18.43], [-7.73, -10.95, 20.33], [-5.78, -6.83, 20.34], [-5.75, -8.22, 22.25], [-7.74, -9.52, 22.24], [-7.71, -11.26, 23.75], [-5.82, -6.89, 24.15], [-5.8, -3.14, 7.28], [-7.73, -4.24, 6.67], [-7.73, -5.46, 8.7], [-5.8, -1.36, 8.79], [-5.79, -2.75, 10.73], [-7.73, -4.12, 10.69], [-7.73, -5.46, 12.64], [-5.8, -1.37, 12.64], [-5.8, -2.73, 14.57], [-7.73, -4.1, 14.57], [-7.73, -5.46, 16.5], [-5.8, -1.37, 16.5], [-5.8, -2.73, 18.43], [-7.73, -4.1, 18.43], [-7.73, -5.49, 20.32], [-5.79, -1.35, 20.33], [-5.81, -2.71, 22.25], [-7.74, -4.06, 22.2], [-7.76, -5.72, 23.78], [-5.91, -1.47, 24.19], [-9.66, -8.6, 7.28], [-3.87, -9.7, 6.67], [-3.86, -10.92, 8.7], [-1.93, -6.83, 8.79], [-9.66, -8.21, 10.73], [-3.86, -9.59, 10.69], [-3.86, -10.93, 12.64], [-1.93, -6.83, 12.64], [-1.93, -8.2, 14.57], [-3.86, -9.56, 14.57], [-3.86, -10.93, 16.5], [-1.93, -6.83, 16.5], [-1.93, -8.2, 18.43], [-3.86, -9.56, 18.43], [-3.86, -10.92, 20.39], [-1.95, -6.83, 20.36], [-1.94, -8.15, 22.32], [-3.82, -9.57, 22.37], [-3.87, -10.94, 24.33], [-1.96, -6.88, 24.3], [-1.94, -3.14, 7.28], [-3.87, -4.24, 6.67], [-3.86, -5.46, 8.7], [-1.93, -1.36, 8.79], [-1.93, -2.75, 10.73], [-3.86, -4.12, 10.69], [-3.86, -5.46, 12.64], [-1.93, -1.37, 12.64], [-1.93, -2.73, 14.57], [-3.86, -4.1, 14.57], [-3.86, -5.46, 16.5], [-1.93, -1.37, 16.5], [-1.93, -2.73, 18.43], [-3.86, -4.1, 18.43], [-3.87, -5.43, 20.4], [-1.94, -1.35, 20.35], [-1.96, -2.72, 22.27], [-3.89, -4.08, 22.37], [-3.9, -5.54, 24.28], [-1.9, -1.39, 24.15], [-5.8, -14.06, 7.28], [-7.73, -15.17, 6.67], [-7.73, -16.39, 8.7], [-5.8, -12.29, 8.79], [-5.79, -13.67, 10.73], [-7.73, -15.05, 10.69], [-3.86, 0.0, 12.64], [-5.8, -12.29, 12.64], [-5.8, -13.66, 14.57], [-7.73, -15.02, 14.57], [-3.86, 0.0, 16.5], [-5.8, -12.29, 16.5], [-5.8, -13.66, 18.43], [-7.73, -15.02, 18.43], [-7.74, -16.36, 20.42], [-5.79, -12.31, 20.37], [-5.8, -13.73, 22.28], [-7.76, -15.06, 22.44], [-3.92, -0.27, 24.32], [-5.75, -12.33, 24.14], [-9.66, -14.06, 7.28], [-3.87, -15.17, 6.67], [-3.86, -16.39, 8.7], [-9.66, -12.29, 8.79], [-9.66, -13.67, 10.73], [-3.86, -15.05, 10.69], [0.0, 0.0, 12.64], [-9.66, -12.29, 12.64], [-9.66, -13.66, 14.57], [-3.86, -15.02, 14.57], [0.0, 0.0, 16.5], [-9.66, -12.29, 16.5], [-9.66, -13.66, 18.43], [-3.86, -15.02, 18.43], [-7.72, 0.0, 20.39], [-9.66, -12.3, 20.36], [-9.65, -13.64, 22.31], [-3.83, -15.02, 22.34], [-3.9, -16.37, 24.29], [-9.66, -12.36, 24.33], [-4.14, -5.57, 47.13], [-5.38, -3.23, 46.47], [-2.81, -3.23, 44.5], [-4.09, -5.57, 42.65], [-5.34, -3.23, 41.69], [-4.12, -5.57, 39.74], [-5.37, -3.23, 38.78], [-2.8, -3.23, 36.9], [-4.09, -5.57, 35.03], [-5.34, -3.23, 34.07], [-4.12, -5.57, 32.11], [-5.36, -3.21, 31.13], [-2.77, -3.27, 29.28], [-4.14, -5.25, 27.08], [-5.48, -2.78, 26.31], [-8.0, -7.91, 47.13], [-1.52, -5.57, 46.47], [-6.68, -5.57, 44.5], [-7.96, -7.91, 42.65], [-1.48, -5.57, 41.69], [-7.99, -7.91, 39.74], [-1.51, -5.57, 38.78], [-6.66, -5.57, 36.9], [-7.96, -7.91, 35.03], [-1.48, -5.57, 34.07], [-7.99, -7.91, 32.11], [-1.51, -5.57, 31.16], [-6.62, -5.57, 29.3], [-7.91, -7.99, 27.72], [-1.44, -5.81, 26.63], [-8.0, -12.59, 47.13], [-9.24, -10.25, 46.47], [-6.68, -10.25, 44.5], [-7.96, -12.59, 42.65], [-9.2, -10.25, 41.69], [-7.99, -12.59, 39.74], [-9.24, -10.25, 38.78], [-6.66, -10.25, 36.9], [-7.96, -12.59, 35.03], [-9.2, -10.25, 34.07], [-7.99, -12.59, 32.11], [-9.24, -10.25, 31.17], [-6.58, -10.22, 29.38], [-7.89, -12.51, 27.86], [-9.07, -10.29, 26.75], [-4.14, -10.25, 47.13], [-5.38, -7.91, 46.47], [-2.81, -7.91, 44.5], [-4.09, -10.25, 42.65], [-5.34, -7.91, 41.69], [-4.12, -10.25, 39.74], [-5.37, -7.91, 38.78], [-2.8, -7.91, 36.9], [-4.09, -10.25, 35.03], [-5.34, -7.91, 34.07], [-4.12, -10.25, 32.11], [-5.34, -7.9, 31.16], [-2.79, -7.92, 29.3], [-4.1, -10.23, 27.0], [-5.48, -7.78, 26.47], [-4.14, -0.89, 47.13], [-9.24, -14.94, 46.47], [-6.68, -14.94, 44.5], [-4.09, -0.89, 42.65], [-9.2, -14.94, 41.69], [-4.12, -0.89, 39.74], [-9.24, -14.93, 38.78], [-6.66, -14.94, 36.9], [-4.09, -0.89, 35.03], [-9.2, -14.94, 34.07], [-4.12, -0.89, 32.11], [-9.24, -14.95, 31.14], [-6.62, -14.94, 29.29], [-4.17, -0.39, 27.21], [-9.22, -14.22, 26.21], [-4.14, -14.93, 47.13], [-5.38, -12.6, 46.47], [-10.54, -12.59, 44.5], [-4.09, -14.94, 42.65], [-5.34, -12.59, 41.69], [-4.12, -14.93, 39.74], [-5.37, -12.59, 38.78], [-10.53, -12.59, 36.9], [-4.09, -14.94, 35.03], [-5.34, -12.59, 34.07], [-4.12, -14.93, 32.11], [-5.35, -12.6, 31.16], [-10.54, -12.61, 29.33], [-4.04, -15.17, 26.89], [-5.52, -12.81, 26.55], [-8.0, -3.23, 47.13], [-1.52, -0.89, 46.47], [-6.68, -0.89, 44.5], [-7.96, -3.23, 42.65], [-1.48, -0.89, 41.69], [-7.99, -3.23, 39.74], [-1.51, -0.89, 38.78], [-6.66, -0.89, 36.9], [-7.96, -3.23, 35.03], [-1.48, -0.89, 34.07], [-7.99, -3.23, 32.11], [-1.5, -0.89, 31.11], [-6.66, -0.88, 29.18], [-7.92, -3.44, 27.47], [-1.62, -1.29, 26.61]], "largest_force_eV_per_A": 0.071}, "run_times": ["structure search with the learned potential PET-MAD and D3 (225 atoms): 434 s on 16 vCPUs (AMD EPYC).", "r²SCAN+rVV10 potentials and edges of a bulk crystal in our DFT code, 2 runs (2 to 5 atoms): 6 to 12 s each on 16 vCPUs (AMD EPYC, Intel Xeon).", "HSE06 band edges of a bulk crystal in our DFT code, 2 runs (2 to 5 atoms): 4 to 7 s each on 16 vCPUs (AMD EPYC).", "r²SCAN+rVV10 relaxation of a slab in our DFT code, 3 runs (105 to 225 atoms): 60 to 466 s each on 16 vCPUs (AMD EPYC).", "r²SCAN+rVV10 single point of a slab in our DFT code, 3 runs (105 to 225 atoms): 50 to 426 s each on 16 vCPUs (AMD EPYC, Intel Xeon)."]}